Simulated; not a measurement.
{"reaction": "Hf(N(CH3)2)3Cp + cyclo[CH2SiH2CH2SiH2] → Hf(CH2SiH2CH2SiH2N(CH3)2)(N(CH3)2)2Cp", "site": "cyclo[CH2SiH2CH2SiH2] stands for a carbosilane ring of two Si. The surface is a low-k SiOCH.", "what": "Exchange, which opens the ring. It breaks Hf–N and Si–C, and makes Hf–C and Si–N.", "abbreviations": {"Cp": "cyclopentadienyl, C5H5"}, "about": "In area-selective deposition, unwanted growth often starts at a few sites or flaws of the surface that should stay bare. This is one first reaction at such a site, of a precursor, a fragment of one, an inhibitor, a co-reactant or a by-product. The second reactant is a small molecule that stands for one site of a surface, and its other groups only cap the bonds that would go on into the solid. It's free in the gas, so it lacks the solid's stiffness, crowding and neighbouring sites, and a cap that bends round and binds can set a value or a trend. Each molecule is taken as a monomer, though some dimerise, as many of Al's do. The entropies and rates are those of two free molecules, so they don't give a chance of sticking to a surface. The reaction was listed by rule, so the same pair may react faster in another way, and its molecules may never have been made. A complex may be held by a cap, and needn't be the lowest. Formulas show which atoms were joined at the start, and no multiple bonds.", "method": {"program": "PySCF 2.15.1, in Gaussian basis sets with density fitting. Elements beyond Kr have scalar-relativistic core potentials, and lighter ones no relativity.", "search": "The learned potential OrbMol-v2 searched each molecule's shapes, conformers and spins. It sought the path from random guesses with the bonds half made, and by drawing the free molecules together, and followed each saddle down on both sides. Isomers of one complex are taken to interconvert freely.", "structures": "The lowest few forms of each molecule and the lowest path's saddles were relaxed in ωB97X-D3(BJ), in def2-TZVP with def2-SVP on C and H. So were that path's intermediates, and the reactants' complex and the deepest one where the potential binds them by over 34 kJ/mol, in one whole spin. That functional also gave the harmonic vibrations (by finite differences), the dipoles, the Mayer bond orders and the Hirshfeld charges, whose free atoms are spherical, spin-restricted Hartree–Fock ones.", "energies": "Single points on those structures in def2-TZVPD, with no counterpoise correction. ωB97M-V is the main method, and each molecule has the spin that is lowest in it. Open shells are unrestricted, and so is a singlet saddle, pair's complex or molecule with a partly filled d shell, where ωB97X-D3(BJ) finds that lower. Those states were tested for stability only in that functional, from which the others start. The d⁰ molecules of Cr, Ru and Os were tested too, unless a doubt says otherwise, but are taken as open shells only where all four functionals prefer that by 8 kJ/mol or more, since exact exchange favours it. Other singlet molecules are restricted and untested. r²SCAN has no exact exchange, and usually puts barriers too low. Spin–orbit coupling is left out, but for the levels of free O, OH and halogen atoms, which are from separate first-order PBE0 runs in our DFT code.", "thermal_terms": "Ideal gases at 1 bar, of rigid rotors with unscaled harmonic vibrations, each in one conformer. The entropy of modes under about 100 cm⁻¹ is damped by Grimme's formula. All the methods share these terms.", "rates": "Transition-state theory from the free reactants over each saddle, with Eckart's tunnelling. That is in series with their meeting, as hard spheres 5 Å across, and with the products' parting, by detailed balance with such a meeting (or for a single product, with its falling apart at kT/h). They're forward rates, in the limit of high pressure, with any complex in a steady state. An error of 10 kJ/mol changes one eightfold at 300 °C. The shared entropies' error can be tenfold too, and isn't in the spread."}, "known_errors": ["Against measurements on small molecules, ωB97M-V missed three of our five marks. Its reaction enthalpies are off by 7 kJ/mol on average (8%) in 27 cases with no transition metal, which passed, and by 20 (24%) in 14 with one, which missed. Its 16 rates of abstraction are off threefold on average, which passed. Its 12 other rates are off twentyfold, and their changes between like cases by 106%, which missed. The worst are its only two of transition metals: Ti(NMe2)4 with NH3 is ten million times too slow, for no known reason, and Fe(CO)4 with H2, which changes spin, 20,000 times too fast. Its 20 activation energies are off by 7 kJ/mol (42%), which missed. In that order CCSD(T), which lacks that Ti case, is off by 6%, 16%, elevenfold, eightfold and 21%. Four more cases have no calculated rate. Nearly all the rates are of silanes and germanes, and none is of Mo, W, Ru, Rh or Ir, nor of an exchange between centres, a silylation, an addition to an oxo or a transfer of O.", "In 47 random cases with a rate, most of them small, a separate search from other random starts gave one over ten times higher in 1 (2%), by 300,000 times, and over ten times lower in 2.", "DFT refines only the potential's lowest saddle for a stage, unless that fails. ", "No site's model was checked against a measurement on a surface. So a small difference between two sites may be chance."], "molecules": {"Hf(N(CH3)2)3Cp": {"spin": "singlet", "reacting_bonds": ["Hf–N 2.05 Å, order 1.04"], "charges_e": ["Hf +0.63"], "dipole_D": 0.23, "symmetry_number": 1}, "cyclo[CH2SiH2CH2SiH2]": {"spin": "singlet", "reacting_bonds": ["Si–C 1.89 Å, order 1.03"], "charges_e": ["Si +0.34"], "dipole_D": 0.4, "symmetry_number": 2}, "Hf(CH2SiH2CH2SiH2N(CH3)2)(N(CH3)2)2Cp": {"spin": "singlet", "reacting_bonds": ["Hf–C 2.26 Å, order 0.96", "Si–N 1.72 Å, order 1.10"], "charges_e": ["Hf +0.61", "Si +0.35"], "dipole_D": 3.14, "symmetry_number": 1}}, "the_parted_bond_in_the_product": "Hf–N 5.11 Å, order 0.00", "reaction_enthalpy_at_298_K_kJ_mol": {"ωB97M-V": -73.3, "PW6B95-D3(BJ)": -66.2, "PBE0-D3(BJ)": -69.5, "r²SCAN-D4": -63.1, "range": "10.2 kJ/mol, 15% of their mean size", "signs": "agree"}, "of_which_zero_point_kJ_mol": 8.7, "reaction_entropy_at_298_K_J_mol_K": -187.0, "ωB97M-V_reaction_free_energy_at_1_bar_kJ_mol": {"100 °C": -2.7, "200 °C": 17.0, "300 °C": 36.7, "400 °C": 56.4}, "paths": [{"whole_spin": "singlet", "tries": 224, "path": "The lowest found. A lower one may exist.", "stages": [{"saddle_between": "the reactants' complex and the product, by descents on the potential, whose saddle is like this one", "imaginary_mode_cm-1": "166i", "enthalpy_over_the_free_reactants_at_298_K_kJ_mol": {"ωB97M-V": 41.7, "PW6B95-D3(BJ)": 28.1, "PBE0-D3(BJ)": 46.3, "r²SCAN-D4": 53.4, "range": "25.3 kJ/mol, 60% of their mean size", "signs": "agree"}, "of_which_zero_point_kJ_mol": 16.4, "entropy_at_298_K_J_mol_K": -244.1, "parting": ["Hf–N 2.33 Å, order 0.42", "Si–C 2.13 Å, order 0.65"], "forming": ["Hf–C 2.56 Å, order 0.46", "Si–N 1.90 Å, order 0.74"], "other_bonds_between_the_two": ["Hf–Si 2.87 Å, order 0.25", "Hf–H 2.33 Å, order 0.21"], "charge_on_the_first_reactants_atoms_e": 0.11, "structure_Å": "Hf 0.00 0.00 0.00; C 2.02 -2.06 1.42; H 1.25 -2.47 2.11; H 1.91 -2.56 0.45; H 3.02 -2.30 1.83; N 1.85 -0.61 1.28; C 2.23 0.00 2.55; H 2.17 1.10 2.51; H 3.27 -0.27 2.81; H 1.58 -0.35 3.37; C 0.56 1.21 -2.97; H 1.52 1.53 -2.54; H 0.80 0.48 -3.77; H 0.10 2.09 -3.45; N -0.31 0.62 -1.97; C -1.56 0.23 -2.58; H -1.39 -0.40 -3.48; H -2.18 -0.37 -1.90; H -2.16 1.10 -2.90; C -0.92 -3.05 0.33; H -0.20 -3.88 0.46; H -1.83 -3.49 -0.14; H -1.21 -2.71 1.34; N -0.37 -1.98 -0.47; C 0.07 -2.53 -1.75; H -0.75 -3.07 -2.25; H 0.91 -3.25 -1.62; H 0.41 -1.73 -2.42; C -2.27 1.04 0.46; H -2.85 1.35 -0.41; C -1.35 1.84 1.16; H -1.10 2.88 0.93; C -0.80 1.07 2.21; H -0.07 1.40 2.94; C -1.37 -0.23 2.14; H -1.14 -1.06 2.81; C -2.28 -0.24 1.06; H -2.88 -1.09 0.73; C 1.77 1.85 0.13; H 1.31 2.16 1.07; H 1.12 2.20 -0.69; Si 2.86 0.05 -0.18; H 3.93 -0.98 0.15; H 1.93 -0.59 -1.18; C 4.04 1.24 -1.15; H 3.68 1.31 -2.19; H 5.11 0.97 -1.15; Si 3.42 2.67 -0.17; H 4.14 2.80 1.12; H 3.35 4.02 -0.80"}]}], "rates": {"°C": [100, 200, 300, 400], "log10_rate_constant_cm3_per_molecule_and_s": {"ωB97M-V": [-24.9, -23.4, -22.3, -21.5], "PW6B95-D3(BJ)": [-23.0, -21.9, -21.1, -20.5], "PBE0-D3(BJ)": [-25.5, -23.9, -22.7, -21.9], "r²SCAN-D4": [-26.5, -24.7, -23.4, -22.5], "range": [3.5, 2.8, 2.3, 2.0]}, "ωB97M-V_log10_chance_per_collision": [-15.3, -13.8, -12.8, -12.1], "ωB97M-V_limited_at_300_°C_by": "a saddle", "ωB97M-V_tunnelling_factor_at_the_highest_saddle": [1.0, 1.0, 1.0, 1.0]}, "doubts": ["Some of these results are doubtful; see the notes after them."], "notes_on_the_results": {"doubts": ["The highest saddle is also held by another of the model's groups (Hf–H 2.33 Å, order 0.21). Unless that is a neighbouring group of the site itself, a surface may not offer it, so the saddle may lie too low."]}, "run_times": ["search over shapes, conformers and spins, with the learned potential OrbMol-v2, 2 runs (38 to 50 atoms): 230 to 549 s each on 16 vCPUs (AMD EPYC).", "ωB97X-D3(BJ) relaxations and vibrations, and single points in four functionals, in PySCF (38 atoms): 7,710 s on 16 vCPUs (AMD EPYC).", "search over shapes, conformers and spins, with the learned potential OrbMol-v2 (12 atoms): 24 s on 4 vCPUs (AMD EPYC).", "ωB97X-D3(BJ) relaxations and vibrations, and single points in four functionals, in PySCF (12 atoms): 348 s on 4 vCPUs (AMD EPYC).", "ωB97X-D3(BJ) relaxations and vibrations, and single points in four functionals, in PySCF (50 atoms): 14,300 s on 32 vCPUs (Intel Xeon).", "search for a reaction's path, with the learned potential OrbMol-v2 (50 atoms): 5,653 s on 16 vCPUs (AMD EPYC).", "ωB97X-D3(BJ) saddle search and vibrations, and single points in four functionals, in PySCF (50 atoms): 13,931 s on 32 vCPUs (AMD EPYC).", "search for a reaction's path, with the learned potential OrbMol-v2 (50 atoms): 3,396 s on 32 vCPUs (AMD EPYC)."]}